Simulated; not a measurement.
{"formula": "La3Zn2Si2", "space_group": "Immm", "property": "orbital make-up of the electronic states", "method": {"name": "r²SCAN, with Löwdin's projections of the states", "program": "our DFT code", "known_error": "In our tests on 61 crystals, our DFT code and VASP agreed within 0.05 eV on a centre and 1 point on a share nine times in ten, but another choice of orbitals often changes a share by 10 to 60% of itself, and typically moves a centre by 0.1 eV, or by 0.3 for an early metal's d and 0.7 for a metal's p."}, "notes": ["Our DFT code projects the states on free atoms' orbitals, made orthogonal by Löwdin's method, and our own script averages over energy, so counts and shares are approximate."], "caution": "The crystal's structure or ground state is in some doubt; see the notes after the results.", "structure": {"cell": {"a": 4.186, "b": 4.45, "c": 18.795}, "sites": [["La", "2a", 0, 0, 0], ["La", "4j", 0.5, 0, 0.1869], ["Zn", "4i", 0, 0, 0.4346], ["Si", "4j", 0.5, 0, 0.3618]], "relaxed_in": "r²SCAN", "starting_structure": "a guess, made by putting other elements into another crystal's structure, and relaxing or resizing it with learned potentials"}, "values": {"filled_shells": null, "shares_at_the_fermi_level_percent": null}, "ground_state": {"method": "r²SCAN", "program": "our DFT code", "energy_above_hull_meV_per_atom": 0, "magnetic_order": "antiferromagnetic"}, "notes_on_the_results": {"notes": ["A run for this analysis departs from the ground state's: a moment differs by 0.21 μB. So one of the two isn't converged, or they are in different states. For that reason its figures, which follow, don't count as the crystal's values. Filled states per atom, of the shells that this analysis covers, with their centre, and in brackets their mean energies around the 10% and the 90% mark: La 5d, 2.3 electrons at −1.77 eV (−6.15 to −0.25); La 4f, 0.1 electrons at −1.45 eV (−4.80 to −0.28); Zn 3d, 9.9 electrons at −7.31 eV (−7.82 to −6.93); Si 3p, 3.3 electrons at −1.99 eV (−4.39 to −0.91). Energies are from the Fermi level, and states are counted down to −12 eV, or −17 for La 5d, Zn 3d and Si 3p. A shell may have gaps between its marks, and a little weight in a distant band can pull either one far out. The d shell of La is wide enough to take in part of its neighbours' states, so its count can be too high. The f shell of La is empty in the free atom, so what is counted in it is mixed in from other states, and depends much on the projection.", "A run for this analysis departs from the ground state's: a moment differs by 0.21 μB. So one of the two isn't converged, or they are in different states. For that reason its figures, which follow, don't count as the crystal's values. States at the Fermi level, per eV and per atom of each element: La 5d 0.675, La 4f 0.039, Zn 3d 0.007 and Si 3p 0.095. So the states there are 71% La 5d, 4% La 4f, 7% Si 3p and 18% in other orbitals. The d shell of La is wide enough to take in part of its neighbours' states, so its share can be too high. The f shell of La is empty in the free atom, so its share depends much on the projection. All the states, of both spins, per eV and atom: 0.409 at the Fermi level. Below it they average 0.609 over 0.3 eV and 0.699 over 1.5 eV, and above it 0.962 and 0.648. Within 1.5 eV of the Fermi level, and averaged over about 0.1 eV, that density is highest (1.20) at +0.25 eV, and stays above half of that from +0.03 to +0.47 eV. It is lowest (0.39) at +0.80 eV.", "The remaining notes are on the crystal's structure and ground state.", "Learned potentials relaxed some other structures of this formula and put them higher, and DFT didn't calculate them, so one may still be lower.", "Only some starts reach its moments, and DFT often gives such a metal moments that the real one lacks, so this one's may not be real."]}, "run_times": {"this_property": ["Our DFT code, r²SCAN single point with density of states, 4 runs (14 atoms, 960-point k-mesh for the density of states, spin-polarised): from 2.3 min (468 k-points) to 2.5 min (216 k-points) on 16 vCPUs (AMD EPYC), summing to 9.6 min."]}}